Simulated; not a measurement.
{"material": "I-42d AgAlSe₂(101) on Pm-3m KMgF₃(110)", "family": "junctions of semiconductors and insulators", "design": {"substrate": "KMgF3", "film": "AgAlSe2", "fit": 1}, "method": "One abrupt interface between two stoichiometric slabs in vacuum, at 0 K, with the film strained to the substrate. Indices are on the axes of each space group's standard setting. Each crystal was relaxed beforehand in r²SCAN+rVV10 in VASP. The learned potential PET-MAD ranked its faces and endings, and with D3 chose the arrangement, and but for magnetic metals and some other magnets set the film's thinning and inner displacements and each slab's far face, which DFT holds as they are. r²SCAN+rVV10 in our DFT code (PAW, 480 eV, dipole correction) relaxed up to 6 Å on each side of the interface, and the same atoms of each slab alone, for up to three pairs of endings. The values are those of the pair with the highest work of separation less the cost of its two cuts, which is the potential's less what the bare slabs gain in DFT. Band edges are those of the unstrained bulk crystals in HSE06, plus any spin–orbit shift from r²SCAN in VASP, lined up by the atoms' potentials in each slab's middle, and followed to the interface along any field there.", "check_against_measurements": {"summary": "The valence offsets were compared with published measurements on 103 pairs, whatever face was measured, and the conduction offsets on 40, many of them derived from measured gaps. They were 0.91 and 0.93 eV off (root mean square). Half of the valence offsets were within 0.38 eV, but 19 missed by over 1 eV, and the worst by 3.9 eV. Sorted afterwards, those with a face that is said to be made neutral by a partly filled plane, or with a warning of a field, did no better than predicting no change, and those with a gap of over 6 eV were about 1.2 eV off. The work and the dipole are unchecked. About a fifth of the library was added after this comparison: most of its magnets, ordered alloys and semimetals, every crystal of over 24 atoms, and those with Pr, Nd or a noble gas.", "properties": {"valence offset": {"bar": "missed, with a mean error in a change of 0.92 eV, against a bar of 0.35 and 1.76 for predicting no change", "least_change_taken_as_resolved": "0.95 eV"}, "conduction offset": {"bar": "missed, with a mean error in a change of 0.70 eV, against a bar of 0.35 and 1.42 for predicting no change", "least_change_taken_as_resolved": "0.95 eV"}}}, "known_limit": "Our DFT code often warns that a k-mesh, which is shifted off Γ, lacks the crystal's symmetry. For 107 bulk crystals with that warning, the HSE06 gaps were within 0.1 eV of VASP's. Its effect on the slabs is untested.", "warnings": ["Nothing tests how far the two crystals would react in time, or whether this interface could be grown. Other faces, endings or oxygen contents can give very different values."], "caution": "Some of these results are doubtful; see the notes after them.", "substrate": {"formula": "KMgF3", "space_group": "Pm-3m", "lattice_lengths_A": [3.95, 3.95, 3.95], "face": "(110)", "cells_in_the_ending": 1, "outer_planes_before_relaxing": "F, KMgF at 1.4 Å, F₂ at 2.8 Å (the cut goes through a plane of F₂, and leaves it partly filled, with F)", "on_the_relaxed_bare_face": "each element's outermost atom lies at a depth of 0.0 Å for F, 1.0 Å for K and 1.3 Å for Mg", "hse06_gap_eV": 9.8, "r2scan_rvv10_gap_without_spin_orbit_coupling_eV": 8.41, "spin_orbit_coupling_included": false, "bare_ionisation_energy_eV": 10.48, "bare_electron_affinity_eV": 0.68}, "film": {"formula": "AgAlSe2", "space_group": "I-42d", "lattice_lengths_A": [5.976, 5.976, 10.875], "face": "(101)", "cells_in_the_ending": 1, "outer_planes_before_relaxing": "Se, Al at 0.5 Å, Se at 1.1 Å, Al at 1.8 Å", "on_the_relaxed_bare_face": "each element's outermost atom lies at a depth of 0.0 Å for Se, 1.1 Å for Al and 3.1 Å for Ag", "note": "The lattice lengths are the unstrained crystal's, and the bare levels the strained film's.", "hse06_gap_eV": 2.31, "r2scan_rvv10_gap_without_spin_orbit_coupling_eV": 1.78, "spin_orbit_coupling_included": true, "bare_ionisation_energy_eV": 6.38, "bare_electron_affinity_eV": 4.07}, "fit": "3 cells of AgAlSe₂(101) on 5 of KMgF₃(110), with [1-1-1] along [1-11], in 110.3 Å² and 271 atoms; the film is strained by +4.0% and −4.6% in the plane and −0.1% along its normal", "values": {"valence_offset_eV": 5.25, "conduction_offset_eV": -2.24, "work_of_separation_J_per_m2": 0.79, "shortest_distance_across_A": 1.78, "interface_dipole_eV": 1.15, "alignment": "straddling (type I), with the lower conduction edge in AgAlSe₂ and the higher valence edge in AgAlSe₂"}, "standard_errors": {}, "definitions": {"valence_offset_eV": "The film's valence edge less the substrate's.", "conduction_offset_eV": "The film's conduction edge less the substrate's.", "work_of_separation_J_per_m2": "The energy to part the interface into two relaxed slabs, with the film still strained.", "shortest_distance_across_A": "The shortest distance between an atom of the substrate and one of the film.", "interface_dipole_eV": "How far joining raises the film's levels against the substrate's, from where a common vacuum level puts them."}, "search": ["the learned potential PET-MAD, with D3's dispersion, relaxed 32 placings of 2 pairs of endings, and has a work of separation of 0.82 J/m² for this one", "KMgF₃ ends, before relaxing and in one cell of its face, in F, KMgF at 1.4 Å, F₂ at 2.8 Å (the cut goes through a plane of F₂, and leaves it partly filled, with F)", "AgAlSe₂ ends, before relaxing and in one cell of its face, in Se, Al at 0.5 Å, Se at 1.1 Å, Al at 1.8 Å"], "other_endings": ["in the same DFT with AgAlSe₂ ending in Ag, Se at 0.7 Å, Ag at 1.3 Å, Se at 2.2 Å, which ranks 0.29 J/m² behind: valence offset +4.53 eV, conduction offset −2.96 eV, dipole +0.24 eV and work of separation 0.47 J/m², with a bare ionisation energy of 6.19 eV for AgAlSe₂ and Ag–F nearest across (its joined cell's furthest atom, of Ag, moved 1.09 Å)"], "bonding": "shortest distance across 1.78 Å (Al–F, the film's atom first); contacts within 1.17 times their covalent radii and 0.7 Å of both atoms' shortest: Al–F 2.7 per nm² at 1.78–1.79 Å, Se–Mg 1.8 per nm² at 2.75–2.93 Å, Se–K 5.4 per nm² at 3.26–3.58 Å", "structure": {"cell_A": [[3.95, 5.586, 0.0], [-11.85, 11.172, 0.0], [0.0, 0.0, 53.76]], "symbols": "F K Mg F F F K Mg F F F K Mg F F F K Mg F F F K Mg F F F K Mg F F F K Mg F F F K Mg F F F K Mg F F F K Mg F F F K Mg F F F K Mg F F F K Mg F F F K Mg F F F K Mg F F F K Mg F F F K Mg F F F K Mg F F F K Mg F F F K Mg F F F K Mg F F F K Mg F F F K Mg F F F K Mg F F F K Mg F F F K Mg F F F K Mg F F F K Mg F F F K Mg F F F K Mg F F F K Mg F F F K Mg F F F K Mg F F F K Mg F F F K Mg F F Ag Se Ag Se Al Se Al Se Ag Se Ag Se Al Se Al Se Ag Se Ag Se Al Se Al Se Ag Se Ag Se Al Se Al Se Ag Se Ag Se Al Se Al Se Ag Se Ag Se Al Se Al Se Ag Se Ag Se Al Se Al Se Ag Se Ag Se Al Se Al Se Ag Se Ag Se Al Se Al Se Ag Se Ag Se Al Se Al Se Ag Se Ag Se Al Se Al Se Ag Se Ag Se Al Se Al Se", "substrate_atoms": 175, "positions_from_the_learned_potential_A": [[-9.87, 9.77, 6.74], [-7.9, 11.04, 7.75], [-5.92, 14.02, 8.04], [-7.9, 13.74, 7.93], [-5.93, 12.44, 9.22], [-9.88, 9.68, 9.49], [-7.9, 13.93, 10.79], [-5.92, 11.17, 10.75], [-7.9, 11.18, 10.77], [-9.88, 9.78, 12.17], [-5.92, 12.57, 12.17], [-7.9, 11.17, 13.57], [-5.92, 13.97, 13.57], [-7.9, 13.97, 13.57], [-5.92, 12.57, 14.96], [-9.88, 9.78, 14.96], [-7.9, 13.97, 16.36], [-5.92, 11.17, 16.36], [-7.9, 11.17, 16.36], [-9.88, 9.78, 17.76], [-5.92, 12.57, 17.76], [-7.9, 11.17, 19.15], [-5.92, 13.97, 19.15], [-7.9, 13.97, 19.15], [-5.93, 12.59, 20.6], [-9.89, 9.78, 20.58], [-7.9, 13.95, 21.9], [-5.93, 11.14, 21.94], [-7.9, 11.15, 21.96], [-9.94, 9.81, 23.39], [-5.96, 12.41, 23.47], [-7.94, 11.14, 25.0], [-5.94, 13.94, 24.59], [-7.85, 13.89, 24.75], [-5.82, 14.57, 26.45], [-1.97, 9.77, 6.74], [-3.95, 5.45, 7.75], [-1.97, 8.43, 8.04], [-3.95, 8.15, 7.93], [-1.98, 6.86, 9.22], [-1.98, 9.68, 9.49], [-3.95, 8.35, 10.79], [-1.97, 5.58, 10.75], [-3.95, 5.6, 10.77], [-1.98, 9.78, 12.17], [-1.98, 6.98, 12.17], [-3.95, 5.59, 13.57], [-1.98, 8.38, 13.57], [-3.95, 8.38, 13.57], [-1.98, 6.98, 14.96], [-1.98, 9.78, 14.96], [-3.95, 8.38, 16.36], [-1.98, 5.59, 16.36], [-3.95, 5.59, 16.36], [-1.98, 9.78, 17.76], [-1.98, 6.98, 17.76], [-3.95, 5.59, 19.15], [-1.98, 8.38, 19.15], [-3.95, 8.38, 19.15], [-1.99, 6.99, 20.62], [-1.95, 9.77, 20.6], [-3.95, 8.37, 21.92], [-1.97, 5.58, 21.99], [-3.95, 5.58, 22.06], [-2.03, 9.77, 23.44], [-1.92, 6.89, 23.52], [-4.04, 5.55, 24.87], [-2.0, 8.36, 24.73], [-3.97, 8.14, 24.69], [-2.5, 9.21, 26.46], [-5.92, 9.77, 6.74], [-3.95, 11.04, 7.75], [-5.92, 8.43, 8.04], [-7.9, 8.15, 7.93], [-5.93, 6.86, 9.22], [-5.93, 9.68, 9.49], [-7.9, 8.35, 10.79], [-1.97, 11.17, 10.75], [-3.95, 11.18, 10.77], [-5.92, 9.78, 12.17], [-5.92, 6.98, 12.17], [-3.95, 11.17, 13.57], [-5.92, 8.38, 13.57], [-7.9, 8.38, 13.57], [-5.92, 6.98, 14.96], [-5.92, 9.78, 14.96], [-7.9, 8.38, 16.36], [-5.92, 5.59, 16.36], [-3.95, 11.17, 16.36], [-5.92, 9.78, 17.76], [-5.92, 6.98, 17.76], [-3.95, 11.17, 19.15], [-5.92, 8.38, 19.15], [-7.9, 8.38, 19.15], [-5.9, 7.0, 20.61], [-5.92, 9.81, 20.49], [-7.9, 8.38, 21.88], [-1.99, 11.18, 22.0], [-3.95, 11.18, 21.96], [-5.89, 9.62, 23.14], [-5.96, 6.86, 23.53], [-3.96, 11.1, 24.83], [-5.97, 8.47, 24.7], [-7.96, 8.37, 24.55], [-5.89, 9.99, 25.76], [1.98, 4.19, 6.74], [-7.9, 16.63, 7.75], [1.98, 2.84, 8.04], [0.0, 2.56, 7.93], [-9.88, 12.44, 9.22], [1.97, 4.09, 9.49], [-0.0, 2.76, 10.79], [-9.87, 11.17, 10.75], [0.0, 0.01, 10.77], [1.98, 4.19, 12.17], [-9.88, 12.57, 12.17], [0.0, 0.0, 13.57], [-9.88, 13.97, 13.57], [-0.0, 2.79, 13.57], [-9.88, 12.57, 14.96], [1.98, 4.19, 14.96], [-0.0, 2.79, 16.36], [-9.88, 11.17, 16.36], [0.0, 0.0, 16.36], [1.98, 4.19, 17.76], [-9.88, 12.57, 17.76], [0.0, 0.0, 19.15], [1.98, 2.79, 19.15], [-0.0, 2.79, 19.15], [-9.87, 12.6, 20.6], [1.97, 4.24, 20.5], [0.03, 2.78, 21.9], [-9.87, 11.2, 21.99], [0.0, 0.06, 21.98], [2.01, 4.06, 23.15], [-9.8, 12.49, 23.5], [-11.78, 11.11, 24.98], [2.02, 2.89, 24.71], [0.02, 2.67, 24.55], [1.93, 4.46, 25.74], [-1.97, 4.19, 6.74], [0.0, 5.45, 7.75], [-1.97, 2.84, 8.04], [0.0, 8.15, 7.93], [1.97, 6.86, 9.22], [-1.98, 4.09, 9.49], [-0.0, 8.35, 10.79], [1.98, 5.58, 10.75], [0.0, 5.6, 10.77], [-1.98, 4.19, 12.17], [1.98, 6.98, 12.17], [-0.0, 5.59, 13.57], [-1.98, 2.79, 13.57], [-0.0, 8.38, 13.57], [1.98, 6.98, 14.96], [-1.98, 4.19, 14.96], [-0.0, 8.38, 16.36], [1.98, 5.59, 16.36], [-0.0, 5.59, 16.36], [-1.98, 4.19, 17.76], [1.98, 6.98, 17.76], [-0.0, 5.59, 19.15], [-1.98, 2.79, 19.15], [-0.0, 8.38, 19.15], [1.96, 7.02, 20.61], [-2.0, 4.18, 20.6], [0.0, 8.37, 21.93], [1.99, 5.57, 21.95], [-0.01, 5.58, 21.98], [-1.97, 4.22, 23.49], [1.91, 6.86, 23.5], [0.0, 5.5, 24.77], [-1.93, 2.74, 24.72], [0.02, 8.5, 24.71], [-1.34, 2.99, 26.62], [-7.66, 15.66, 46.42], [-9.48, 9.02, 47.02], [-9.16, 11.23, 45.65], [-6.59, 11.46, 45.09], [-5.56, 13.66, 44.87], [-9.89, 13.28, 44.15], [-6.21, 9.74, 43.45], [-6.58, 14.77, 42.98], [-9.58, 11.54, 42.16], [-7.17, 10.68, 41.48], [-6.38, 13.16, 40.91], [-10.53, 12.7, 39.97], [-7.02, 9.3, 39.53], [-7.4, 14.58, 38.89], [-10.35, 11.06, 38.23], [-8.09, 10.48, 37.75], [-7.14, 12.84, 36.92], [-4.73, 11.98, 36.25], [-7.89, 8.87, 35.67], [-8.09, 13.99, 34.73], [-11.16, 10.6, 34.3], [-8.91, 10.29, 33.65], [-7.9, 12.35, 32.99], [-5.65, 11.77, 32.51], [-8.49, 8.47, 31.77], [-8.83, 13.35, 31.03], [-7.93, 15.76, 30.45], [-9.39, 9.8, 29.65], [-8.69, 12.03, 29.03], [-6.49, 11.79, 28.21], [-5.25, 13.79, 27.92], [-9.99, 12.93, 27.25], [-2.4, 4.49, 46.42], [-0.26, 3.44, 47.02], [0.06, 5.64, 45.65], [2.62, 5.87, 45.09], [-0.29, 2.49, 44.87], [-0.67, 7.69, 44.15], [-8.84, 15.33, 43.45], [-1.32, 3.6, 42.98], [-0.36, 5.95, 42.16], [2.05, 5.1, 41.48], [-1.12, 1.99, 40.91], [-1.31, 7.11, 39.97], [2.19, 3.72, 39.53], [-2.13, 3.41, 38.89], [-1.13, 5.47, 38.23], [1.12, 4.89, 37.75], [2.08, 7.25, 36.92], [0.54, 0.81, 36.25], [1.33, 3.28, 35.67], [-2.82, 2.82, 34.73], [-1.95, 5.01, 34.3], [0.31, 4.7, 33.65], [1.31, 6.77, 32.99], [-0.38, 0.6, 32.51], [0.6, 2.92, 31.73], [0.4, 7.69, 31.02], [-2.98, 4.71, 30.29], [-0.48, 4.05, 29.64], [0.57, 6.15, 29.16], [2.77, 5.82, 28.46], [-0.35, 2.37, 27.96], [-0.36, 7.4, 27.41], [-5.03, 10.08, 46.42], [-2.89, 9.02, 47.02], [-2.58, 11.23, 45.65], [-3.96, 5.87, 45.09], [-2.92, 8.08, 44.87], [-7.26, 7.69, 44.15], [-3.58, 4.16, 43.45], [-3.95, 9.18, 42.98], [-3.0, 11.54, 42.16], [-4.54, 5.1, 41.48], [-3.75, 7.57, 40.91], [-3.94, 12.7, 39.97], [-0.44, 9.3, 39.53], [-4.77, 8.99, 38.89], [-3.76, 11.06, 38.23], [-1.51, 10.48, 37.75], [-4.5, 7.25, 36.92], [-2.09, 6.39, 36.25], [-1.31, 8.87, 35.67], [-5.45, 8.41, 34.73], [-4.58, 10.6, 34.3], [-2.32, 10.29, 33.65], [-5.27, 6.77, 32.99], [-3.02, 6.19, 32.51], [-1.98, 8.5, 31.74], [-6.05, 7.84, 31.01], [-5.46, 10.39, 30.21], [-2.88, 9.88, 29.65], [-5.9, 6.45, 29.07], [-3.71, 6.22, 28.17], [-2.45, 8.28, 27.98], [-7.02, 7.49, 27.3]], "relaxed_positions_A": [[-9.87, 9.77, 6.74], [-7.9, 11.04, 7.75], [-5.92, 14.02, 8.04], [-7.9, 13.74, 7.93], [-5.93, 12.44, 9.22], [-9.88, 9.68, 9.49], [-7.9, 13.93, 10.79], [-5.92, 11.17, 10.75], [-7.9, 11.18, 10.77], [-9.88, 9.78, 12.17], [-5.92, 12.57, 12.17], [-7.9, 11.17, 13.57], [-5.92, 13.97, 13.57], [-7.9, 13.97, 13.57], [-5.92, 12.57, 14.96], [-9.88, 9.78, 14.96], [-7.9, 13.97, 16.36], [-5.92, 11.17, 16.36], [-7.9, 11.17, 16.36], [-9.88, 9.78, 17.76], [-5.92, 12.57, 17.76], [-7.9, 11.17, 19.15], [-5.92, 13.97, 19.15], [-7.9, 13.97, 19.15], [-5.92, 12.58, 20.58], [-9.89, 9.78, 20.56], [-7.9, 13.93, 21.93], [-5.93, 11.13, 21.94], [-7.91, 11.14, 21.93], [-9.93, 9.78, 23.38], [-5.96, 12.4, 23.45], [-7.99, 11.14, 25.07], [-5.93, 13.92, 24.6], [-7.85, 13.89, 24.72], [-5.8, 14.64, 26.42], [-1.97, 9.77, 6.74], [-3.95, 5.45, 7.75], [-1.97, 8.43, 8.04], [-3.95, 8.15, 7.93], [-1.98, 6.86, 9.22], [-1.98, 9.68, 9.49], [-3.95, 8.35, 10.79], [-1.97, 5.58, 10.75], [-3.95, 5.6, 10.77], [-1.98, 9.78, 12.17], [-1.98, 6.98, 12.17], [-3.95, 5.59, 13.57], [-1.98, 8.38, 13.57], [-3.95, 8.38, 13.57], [-1.98, 6.98, 14.96], [-1.98, 9.78, 14.96], [-3.95, 8.38, 16.36], [-1.98, 5.59, 16.36], [-3.95, 5.59, 16.36], [-1.98, 9.78, 17.76], [-1.98, 6.98, 17.76], [-3.95, 5.59, 19.15], [-1.98, 8.38, 19.15], [-3.95, 8.38, 19.15], [-1.99, 6.98, 20.6], [-1.95, 9.77, 20.58], [-3.94, 8.35, 21.94], [-1.97, 5.56, 22.0], [-3.95, 5.56, 22.03], [-2.03, 9.76, 23.43], [-1.93, 6.89, 23.49], [-4.04, 5.54, 24.9], [-2.0, 8.36, 24.74], [-3.97, 8.13, 24.67], [-2.51, 9.27, 26.42], [-5.92, 9.77, 6.74], [-3.95, 11.04, 7.75], [-5.92, 8.43, 8.04], [-7.9, 8.15, 7.93], [-5.93, 6.86, 9.22], [-5.93, 9.68, 9.49], [-7.9, 8.35, 10.79], [-1.97, 11.17, 10.75], [-3.95, 11.18, 10.77], [-5.92, 9.78, 12.17], [-5.92, 6.98, 12.17], [-3.95, 11.17, 13.57], [-5.92, 8.38, 13.57], [-7.9, 8.38, 13.57], [-5.92, 6.98, 14.96], [-5.92, 9.78, 14.96], [-7.9, 8.38, 16.36], [-5.92, 5.59, 16.36], [-3.95, 11.17, 16.36], [-5.92, 9.78, 17.76], [-5.92, 6.98, 17.76], [-3.95, 11.17, 19.15], [-5.92, 8.38, 19.15], [-7.9, 8.38, 19.15], [-5.9, 6.99, 20.59], [-5.92, 9.82, 20.46], [-7.9, 8.37, 21.89], [-1.99, 11.17, 22.0], [-3.95, 11.18, 21.93], [-5.88, 9.58, 23.1], [-5.95, 6.85, 23.52], [-3.93, 11.11, 24.87], [-5.97, 8.47, 24.7], [-7.96, 8.36, 24.51], [-5.89, 10.04, 25.68], [1.98, 4.19, 6.74], [-7.9, 16.63, 7.75], [1.98, 2.84, 8.04], [0.0, 2.56, 7.93], [-9.88, 12.44, 9.22], [1.97, 4.09, 9.49], [-0.0, 2.76, 10.79], [-9.87, 11.17, 10.75], [0.0, 0.01, 10.77], [1.98, 4.19, 12.17], [-9.88, 12.57, 12.17], [0.0, 0.0, 13.57], [-9.88, 13.97, 13.57], [0.0, 2.79, 13.57], [-9.88, 12.57, 14.96], [1.98, 4.19, 14.96], [0.0, 2.79, 16.36], [-9.88, 11.17, 16.36], [0.0, 0.0, 16.36], [1.98, 4.19, 17.76], [-9.88, 12.57, 17.76], [0.0, 0.0, 19.15], [1.98, 2.79, 19.15], [0.0, 2.79, 19.15], [-9.87, 12.59, 20.58], [1.97, 4.25, 20.47], [0.02, 2.77, 21.92], [-9.87, 11.19, 22.0], [0.0, 0.05, 21.95], [2.01, 4.01, 23.1], [-9.8, 12.47, 23.5], [-11.73, 11.09, 25.06], [2.01, 2.89, 24.7], [0.02, 2.65, 24.52], [1.93, 4.51, 25.65], [-1.97, 4.19, 6.74], [0.0, 5.45, 7.75], [-1.97, 2.84, 8.04], [0.0, 8.15, 7.93], [1.97, 6.86, 9.22], [-1.98, 4.09, 9.49], [-0.0, 8.35, 10.79], [1.98, 5.58, 10.75], [0.0, 5.6, 10.77], [-1.98, 4.19, 12.17], [1.98, 6.98, 12.17], [0.0, 5.59, 13.57], [-1.98, 2.79, 13.57], [0.0, 8.38, 13.57], [1.98, 6.98, 14.96], [-1.98, 4.19, 14.96], [0.0, 8.38, 16.36], [1.98, 5.59, 16.36], [0.0, 5.59, 16.36], [-1.98, 4.19, 17.76], [1.98, 6.98, 17.76], [0.0, 5.59, 19.15], [-1.98, 2.79, 19.15], [0.0, 8.38, 19.15], [1.96, 7.01, 20.59], [-2.0, 4.18, 20.58], [0.0, 8.36, 21.95], [1.99, 5.56, 21.96], [-0.01, 5.57, 21.95], [-1.96, 4.2, 23.47], [1.9, 6.85, 23.48], [-0.04, 5.49, 24.8], [-1.93, 2.72, 24.73], [0.02, 8.49, 24.64], [-1.32, 3.06, 26.59], [-7.67, 15.71, 46.4], [-9.48, 9.07, 47.0], [-9.17, 11.27, 45.63], [-6.6, 11.51, 45.08], [-5.56, 13.71, 44.86], [-9.89, 13.32, 44.13], [-6.21, 9.79, 43.44], [-6.59, 14.82, 42.97], [-9.58, 11.59, 42.14], [-7.17, 10.73, 41.47], [-6.39, 13.2, 40.89], [-10.53, 12.74, 39.95], [-7.03, 9.35, 39.52], [-7.41, 14.63, 38.88], [-10.35, 11.1, 38.21], [-8.1, 10.53, 37.74], [-7.14, 12.88, 36.91], [-4.73, 12.03, 36.23], [-7.89, 8.91, 35.66], [-8.09, 14.04, 34.72], [-11.17, 10.64, 34.29], [-8.91, 10.34, 33.64], [-7.91, 12.4, 32.98], [-5.66, 11.82, 32.5], [-8.49, 8.51, 31.78], [-8.82, 13.4, 31.0], [-7.96, 15.83, 30.41], [-9.39, 9.86, 29.64], [-8.68, 12.08, 29.02], [-6.48, 11.85, 28.15], [-5.25, 13.86, 27.92], [-9.99, 13.01, 27.25], [-2.4, 4.54, 46.4], [-0.27, 3.48, 47.0], [0.05, 5.69, 45.63], [2.62, 5.92, 45.08], [-0.3, 2.54, 44.86], [-0.68, 7.74, 44.13], [-8.85, 15.37, 43.44], [-1.32, 3.64, 42.97], [-0.37, 6.0, 42.14], [2.04, 5.14, 41.47], [-1.12, 2.03, 40.89], [-1.32, 7.16, 39.95], [2.19, 3.76, 39.52], [-2.14, 3.45, 38.88], [-1.13, 5.52, 38.21], [1.12, 4.94, 37.74], [2.07, 7.3, 36.91], [0.54, 0.85, 36.23], [1.32, 3.33, 35.66], [-2.82, 2.87, 34.72], [-1.95, 5.06, 34.29], [0.3, 4.75, 33.64], [1.31, 6.81, 32.98], [-0.39, 0.65, 32.5], [0.61, 2.97, 31.73], [0.42, 7.73, 30.98], [-3.0, 4.76, 30.3], [-0.49, 4.11, 29.62], [0.56, 6.2, 29.13], [2.76, 5.86, 28.37], [-0.36, 2.44, 27.95], [-0.36, 7.47, 27.37], [-5.03, 10.12, 46.4], [-2.9, 9.07, 47.0], [-2.58, 11.27, 45.63], [-3.97, 5.92, 45.08], [-2.93, 8.12, 44.86], [-7.26, 7.74, 44.13], [-3.58, 4.2, 43.44], [-3.95, 9.23, 42.97], [-3.0, 11.59, 42.14], [-4.54, 5.14, 41.47], [-3.75, 7.62, 40.89], [-3.95, 12.74, 39.95], [-0.45, 9.35, 39.52], [-4.77, 9.04, 38.88], [-3.77, 11.1, 38.21], [-1.52, 10.53, 37.74], [-4.51, 7.3, 36.91], [-2.1, 6.44, 36.23], [-1.31, 8.91, 35.66], [-5.46, 8.45, 34.72], [-4.59, 10.64, 34.29], [-2.33, 10.34, 33.64], [-5.27, 6.81, 32.98], [-3.02, 6.23, 32.5], [-1.97, 8.55, 31.74], [-6.04, 7.89, 30.99], [-5.48, 10.47, 30.19], [-2.88, 9.94, 29.64], [-5.9, 6.51, 29.05], [-3.7, 6.28, 28.15], [-2.46, 8.35, 27.96], [-7.02, 7.57, 27.29]], "largest_force_eV_per_A": 0.071}, "notes_on_the_results": {"warnings": ["KMgF₃'s bare levels, and so the dipole, are those of its partly filled plane, and may be far from a real surface's. So may the line-up, where the crystals hardly bond.", "The slab of AgAlSe₂ carries a field, by which its levels are put 0.13 eV higher at the interface than in its middle. The values are less sure for that.", "The joined cell has rearranged, moving an atom of F in KMgF₃ by 1.4 Å, and another search could end elsewhere."]}, "run_times": ["structure search with the learned potential PET-MAD and D3 (271 atoms): 961 s on 16 vCPUs (AMD EPYC).", "r²SCAN+rVV10 potentials and edges of a bulk crystal in our DFT code, 2 runs (5 to 8 atoms): 4 to 6 s each on 16 vCPUs (AMD EPYC).", "HSE06 band edges of a bulk crystal in our DFT code, 2 runs (5 to 8 atoms): 8 to 9 s each on 16 vCPUs (AMD EPYC, Intel Xeon).", "r²SCAN+rVV10 relaxation of a slab in our DFT code, 5 runs (96 to 271 atoms): 248 to 3,328 s each on 16 vCPUs (Intel Xeon).", "r²SCAN+rVV10 single point of a slab in our DFT code, 5 runs (96 to 271 atoms): 155 to 1,107 s each on 16 vCPUs (Intel Xeon)."]}